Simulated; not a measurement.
{"formula": "La5Gd3O12", "space_group": "P1", "property": "orbital make-up of the electronic states", "method": {"name": "r²SCAN, with Löwdin's projections of the states", "program": "our DFT code", "known_error": "In our tests on 61 crystals, our DFT code and VASP agreed within 0.05 eV on a centre and 1 point on a share nine times in ten, but another choice of orbitals often changes a share by 10 to 60% of itself, and typically moves a centre by 0.1 eV, or by 0.3 for an early metal's d and 0.7 for a metal's p."}, "notes": ["Our DFT code projects the states on free atoms' orbitals, made orthogonal by Löwdin's method, and our own script averages over energy, so counts and shares are approximate.", "A shell's centre is the mean energy of the middle 80% of its filled states, over all its element's atoms, and its marks are the means around their 10% and 90% points. Its count includes its share of the bonds, so a formally empty shell has one too.", "What a shell has below the lowest energy that is counted, as in the 2s bands of N, O and F, is left out, so its count can be short.", "r²SCAN puts Gd's filled 4f states about 3 eV too high, and its empty ones too low.", "Energies are from the valence-band top, and states are counted down to −12 eV. A shell may have gaps between its marks, so its centre is a mean and needn't be a level. Weight in a distant band can pull a mark far out, and the centre too.", "The shares of the highest filled and the lowest empty state are means over any states that are degenerate with them. Those within 0.3 eV can differ, since a flatter band nearby can outweigh that state.", "The d shells of La and Gd are wide enough to take in part of the neighbours' states, so their weight in the filled states can be too high.", "The f shell of La is empty in the free atom, so its count is mixed in from other states, and its weight in the filled states depends much on the projection.", "r²SCAN puts the empty f levels of La too low, so their share of the lowest empty states can be too high.", "These states are calculated without spin–orbit coupling, which would split Gd 4f.", "The remaining notes are on the crystal's structure and ground state.", "The gap in r²SCAN is typically 20 to 30% too narrow, by our tests.", "r²SCAN can choose the wrong magnetic order, or give one to a crystal that really has none."], "caution": "Some of these results are doubtful; see the notes after them.", "structure": {"cell": {"a": 9.636, "b": 9.663, "c": 9.665, "alpha": 109.42, "beta": 109.34, "gamma": 109.43}, "sites": [["La", "1a", 0, 0, 0], ["La", "1a", 0.0011, 0.5035, 0.5103], ["La", "1a", 0.2249, 0.7523, 0.9771], ["La", "1a", 0.2512, 0.47, 0.2298], ["La", "1a", 0.4983, 0.4943, 0.0012], ["La", "1a", 0.5083, 0.0131, 0.5176], ["La", "1a", 0.7235, 0.7509, 0.4815], ["La", "1a", 0.7535, 0.0331, 0.2878], ["La", "1a", 0.7743, 0.25, 0.0316], ["La", "1a", 0.9771, 0.7293, 0.2574], ["Gd", "1a", 0.0337, 0.2824, 0.7562], ["Gd", "1a", 0.253, 0.9751, 0.7284], ["Gd", "1a", 0.2839, 0.2553, 0.5397], ["Gd", "1a", 0.4691, 0.221, 0.2594], ["Gd", "1a", 0.5277, 0.7785, 0.7553], ["Gd", "1a", 0.7481, 0.531, 0.7828], ["O", "1a", 0.0074, 0.7678, 0.036], ["O", "1a", 0.0354, 0.5123, 0.275], ["O", "1a", 0.038, 0.2647, 0.5016], ["O", "1a", 0.2299, 0.2359, 0.2793], ["O", "1a", 0.2362, 0.9858, 0.4755], ["O", "1a", 0.2543, 0.0233, 0.9809], ["O", "1a", 0.2531, 0.2258, 0.7697], ["O", "1a", 0.2676, 0.5336, 0.0121], ["O", "1a", 0.2748, 0.7352, 0.7477], ["O", "1a", 0.4633, 0.7354, 0.4875], ["O", "1a", 0.4729, 0.9697, 0.2443], ["O", "1a", 0.4844, 0.5283, 0.7579], ["O", "1a", 0.5117, 0.4659, 0.2493], ["O", "1a", 0.5194, 0.0343, 0.7762], ["O", "1a", 0.5408, 0.2814, 0.5357], ["O", "1a", 0.7252, 0.2722, 0.267], ["O", "1a", 0.7308, 0.4627, 0.9826], ["O", "1a", 0.7402, 0.767, 0.2363], ["O", "1a", 0.75, 0.9827, 0.0246], ["O", "1a", 0.7629, 0.7518, 0.7376], ["O", "1a", 0.78, 0.0372, 0.5543], ["O", "1a", 0.9544, 0.4812, 0.7371], ["O", "1a", 0.9855, 0.7556, 0.5299], ["O", "1a", 0.9888, 0.2316, 0.9602]], "relaxed_in": "r²SCAN", "starting_structure": "a guess, made by putting other elements into another crystal's structure, and relaxing or resizing it with learned potentials"}, "values": {"filled_shells": {"La 5d": {"electrons_per_atom": 1.2, "centre_eV": -1.78, "lower_mark_eV": -2.5, "upper_mark_eV": -0.7}, "La 4f": {"electrons_per_atom": 0.2, "centre_eV": -0.87, "lower_mark_eV": -2.0, "upper_mark_eV": -0.2}, "Gd 5d": {"electrons_per_atom": 1.2, "centre_eV": -1.74, "lower_mark_eV": -2.5, "upper_mark_eV": -0.7}, "Gd 4f": {"electrons_per_atom": 7.1, "centre_eV": -2.01, "lower_mark_eV": -2.3, "upper_mark_eV": -1.3}, "O 2p": {"electrons_per_atom": 4.8, "centre_eV": -1.27, "lower_mark_eV": -2.3, "upper_mark_eV": -0.3}}, "shares_within_0.3_eV_of_the_valence_band_top_percent": {"O 2p": 84, "Gd 4f": 6, "La 4f": 3, "La 5d": 2, "Gd 5d": 1, "the rest": 5}, "shares_within_0.3_eV_of_the_conduction_band_bottom_percent": {"La 5d": 26, "La 4f": 12, "O 2p": 7, "Gd 4f": 7, "Gd 5d": 5, "the rest": 44}, "shares_of_the_highest_filled_state_percent": {"O 2p": 85, "Gd 4f": 9, "La 4f": 2, "La 5d": 1, "Gd 5d": 1, "the rest": 3}, "shares_of_the_lowest_empty_state_percent": {"La 5d": 17, "La 4f": 10, "Gd 4f": 7, "O 2p": 5, "Gd 5d": 2, "the rest": 60}, "other_spins_edge_below_the_valence_band_top_eV": 0.06, "other_spins_edge_above_the_conduction_band_bottom_eV": 0.03, "top_and_bottom_have_opposite_spins": true}, "ground_state": {"method": "r²SCAN", "program": "our DFT code", "energy_above_hull_meV_per_atom": 14, "magnetic_order": "ferrimagnetic", "kind_of_order_is_decided_in_this_method": false}, "notes_on_the_results": {"notes": ["The rest of the states lies in shells that aren't named, such as most elements' outer s, or in no orbital, as between the atoms. At the conduction-band bottom it is so large that the named shells are a poor description. Most metals' empty p shells aren't projected on, so their neighbours' counts and shares take in part of that weight.", "The remaining notes are on the crystal's structure and ground state.", "The magnetic order is undecided, since the lowest states are too close to rank with confidence.", "The gap depends on the order: in r²SCAN and on the same k-points, another state, with opposed spins and no net moment, has a gap that is 0.06 eV wider."]}, "run_times": {"this_property": ["Our DFT code, r²SCAN single point with density of states (40 atoms, 4×4×4 k-mesh, 7×7×7 k-mesh for the density of states, spin-polarised): 27 min on 16 vCPUs (AMD EPYC)."]}}